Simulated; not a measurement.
{"series": "Reactions at a model of a lone silanol, in its smallest model (silica, as SiH3OH), at its H–OSiH3: oxidative addition", "what_changes": "the molecule", "about": "These values are gathered from the members' own records, and the series may have further members that aren't given here. A pair of members is compared in the methods that have both. The methods disagree on it if two put it in opposite orders, each by more than any stated margin, and it's otherwise too close to tell if one is within that margin. Signs are counted likewise. A percentage is null where the mean size is within the margin. Agreement between methods doesn't show that they're right.", "quantities": [{"quantity": "the reaction's enthalpy at 298 K, in kJ/mol", "methods_and_checks": ["Single points in def2-TZVPD in PySCF, on ωB97X-D3(BJ) structures (or in a few cases ωB97X-V's) that the learned potential OrbMol-v2 proposed, with harmonic thermal terms. Each is one reaction of free molecules in the gas, which was listed by rule, and the pair may react faster in another way. Against measurements on small molecules, ωB97M-V missed three of our five marks. Its reaction enthalpies are off by 7 kJ/mol on average (8%) in 27 cases with no transition metal, which passed, and by 20 (24%) in 14 with one, which missed. Its 16 rates of abstraction are off threefold on average, which passed. Its 12 other rates are off twentyfold, and their changes between like cases by 106%, which missed. The worst are its only two of transition metals: Ti(NMe2)4 with NH3 is ten million times too slow, for no known reason, and Fe(CO)4 with H2, which changes spin, 20,000 times too fast. Its 20 activation energies are off by 7 kJ/mol (42%), which missed. In that order CCSD(T), which lacks that Ti case, is off by 6%, 16%, elevenfold, eightfold and 21%. Four more cases have no calculated rate. Nearly all the rates are of silanes and germanes, and none is of Mo, W, Ru, Rh or Ir, nor of an exchange between centres, a silylation, an addition to an oxo or a transfer of O. The second reactant is a small molecule that stands for one site of a surface, and its other groups only cap the bonds that would go on into the solid. It's free in the gas, so it lacks the solid's stiffness, crowding and neighbouring sites, and a cap that bends round and binds can set a value or a trend. Each molecule is taken as a monomer, though some dimerise, as many of Al's do. No site's model was checked against a measurement on a surface. So a small difference between two sites may be chance."], "members": [{"member": "CoCp(CO) + SiH3OH → CoH(OSiH3)Cp(CO) (Cp is cyclopentadienyl, C5H5) (CoCp(CO) as a triplet)", "note": "CoCp(CO) is a fragment of the precursor CoCp(CO)2, and the cost of making it is left out. Its own record has doubts.", "ωB97M-V": 26.1, "PW6B95-D3(BJ)": 36.8, "PBE0-D3(BJ)": 39.2, "r²SCAN-D4": -19.7}, {"member": "Mo(CO)5 + SiH3OH → MoH(OSiH3)(CO)5", "note": "Mo(CO)5 is a fragment of the precursor Mo(CO)6, and the cost of making it is left out. Its own record has doubts.", "ωB97M-V": -13.6, "PW6B95-D3(BJ)": 9.6, "PBE0-D3(BJ)": 11.8, "r²SCAN-D4": 3.9}, {"member": "Mo(MeCp)(CO)(NO) + SiH3OH → MoH(OSiH3)(MeCp)(CO)(NO) (MeCp is methylcyclopentadienyl, C6H7)", "note": "Mo(MeCp)(CO)(NO) is a fragment of the precursor Mo(MeCp)(CO)2(NO), and the cost of making it is left out. Its own record has doubts.", "ωB97M-V": -111.5, "PW6B95-D3(BJ)": -103.9, "PBE0-D3(BJ)": -104.5, "r²SCAN-D4": -120.9}, {"member": "Mo(cyclo[CH2CHCHCHCHCHCH])(CO)2 + SiH3OH → MoH(cyclo[CH2CHCHCHCHCHCH])(OSiH3)(CO)2", "note": "Mo(cyclo[CH2CHCHCHCHCHCH])(CO)2 is a fragment of the precursor Mo(cyclo[CH2CHCHCHCHCHCH])(CO)3, and the cost of making it is left out. Its own record has doubts.", "ωB97M-V": -80.3, "PW6B95-D3(BJ)": -67.6, "PBE0-D3(BJ)": -62.8, "r²SCAN-D4": -76.6}, {"member": "MoCp2 + SiH3OH → MoH(OSiH3)Cp2 (Cp is cyclopentadienyl, C5H5) (MoCp2 as a triplet)", "note": "MoCp2 is a fragment of the precursor MoH2Cp2, and the cost of making it is left out. Its own record has doubts.", "ωB97M-V": -99.5, "PW6B95-D3(BJ)": -112.5, "PBE0-D3(BJ)": -102.4, "r²SCAN-D4": -124.8}, {"member": "Ru(C2H5)Cp(CO) + SiH3OH → RuH(OSiH3)(C2H5)Cp(CO) (Cp is cyclopentadienyl, C5H5)", "note": "Ru(C2H5)Cp(CO) is a fragment of the precursor Ru(C2H5)Cp(CO)2, and the cost of making it is left out. Its own record has doubts.", "ωB97M-V": 40.8, "PW6B95-D3(BJ)": 44.0, "PBE0-D3(BJ)": 41.6, "r²SCAN-D4": 16.8}, {"member": "Ru(acac)2(CO) + SiH3OH → RuH(OSiH3)(acac)2(CO) (acac is acetylacetonate, C5H7O2)", "note": "Ru(acac)2(CO) is a fragment of the precursor Ru(acac)2(CO)2, and the cost of making it is left out. In the product the new H bridges the metal and a ligand's carbon (C–H 1.42 Å, order 0.35), so it's no plain hydride. Its own record has other doubts.", "ωB97M-V": 93.2, "PW6B95-D3(BJ)": 94.1, "PBE0-D3(BJ)": 88.3, "r²SCAN-D4": 52.6}, {"member": "Ru(chd)(CO)2 + SiH3OH → RuH(OSiH3)(chd)(CO)2 (chd is 1,3-cyclohexadiene, C6H8)", "note": "Ru(chd)(CO)2 is a fragment of the precursor Ru(chd)(CO)3, and the cost of making it is left out. Its own record has doubts.", "ωB97M-V": -20.5, "PW6B95-D3(BJ)": -8.1, "PBE0-D3(BJ)": -3.4, "r²SCAN-D4": -19.2}], "agreement": {"margin": 4.0, "all methods": {"on_each_member's_sign": {"agree": 5, "disagree": 2, "too_close_to_tell": 1}, "on_each_pair's_order": {"agree": 24, "disagree": 2, "too_close_to_tell": 2}}, "PW6B95-D3(BJ) against ωB97M-V": {"on_each_member's_sign": {"agree": 7, "disagree": 1}, "on_each_pair's_order": {"agree": 27, "disagree": 1}, "mean_difference": 7.21, "mean_absolute_difference_as_percent_of_the_mean_size": 17.2, "mean_absolute_difference_in_changes_between_members_as_percent_of_their_mean_size": 13.9}, "PBE0-D3(BJ) against ωB97M-V": {"on_each_member's_sign": {"agree": 6, "disagree": 1, "too_close_to_tell": 1}, "on_each_pair's_order": {"agree": 26, "disagree": 0, "too_close_to_tell": 2}, "mean_difference": 9.14, "mean_absolute_difference_as_percent_of_the_mean_size": 18.3, "mean_absolute_difference_in_changes_between_members_as_percent_of_their_mean_size": 15.0}, "r²SCAN-D4 against ωB97M-V": {"on_each_member's_sign": {"agree": 6, "disagree": 1, "too_close_to_tell": 1}, "on_each_pair's_order": {"agree": 25, "disagree": 1, "too_close_to_tell": 2}, "mean_difference": -15.3, "mean_absolute_difference_as_percent_of_the_mean_size": 34.5, "mean_absolute_difference_in_changes_between_members_as_percent_of_their_mean_size": 30.8}}}, {"quantity": "the enthalpy of the fastest path's highest saddle over the free reactants at 298 K, in kJ/mol", "methods_and_checks": ["Single points in def2-TZVPD in PySCF, on ωB97X-D3(BJ) structures (or in a few cases ωB97X-V's) that the learned potential OrbMol-v2 proposed, with harmonic thermal terms. Each is one reaction of free molecules in the gas, which was listed by rule, and the pair may react faster in another way. Against measurements on small molecules, ωB97M-V missed three of our five marks. Its reaction enthalpies are off by 7 kJ/mol on average (8%) in 27 cases with no transition metal, which passed, and by 20 (24%) in 14 with one, which missed. Its 16 rates of abstraction are off threefold on average, which passed. Its 12 other rates are off twentyfold, and their changes between like cases by 106%, which missed. The worst are its only two of transition metals: Ti(NMe2)4 with NH3 is ten million times too slow, for no known reason, and Fe(CO)4 with H2, which changes spin, 20,000 times too fast. Its 20 activation energies are off by 7 kJ/mol (42%), which missed. In that order CCSD(T), which lacks that Ti case, is off by 6%, 16%, elevenfold, eightfold and 21%. Four more cases have no calculated rate. Nearly all the rates are of silanes and germanes, and none is of Mo, W, Ru, Rh or Ir, nor of an exchange between centres, a silylation, an addition to an oxo or a transfer of O. The second reactant is a small molecule that stands for one site of a surface, and its other groups only cap the bonds that would go on into the solid. It's free in the gas, so it lacks the solid's stiffness, crowding and neighbouring sites, and a cap that bends round and binds can set a value or a trend. Each molecule is taken as a monomer, though some dimerise, as many of Al's do. No site's model was checked against a measurement on a surface. So a small difference between two sites may be chance."], "members": [{"member": "CoCp(CO) + SiH3OH → CoH(OSiH3)Cp(CO) (Cp is cyclopentadienyl, C5H5) (CoCp(CO) as a triplet)", "note": "CoCp(CO) is a fragment of the precursor CoCp(CO)2, and the cost of making it is left out. Its own record has doubts.", "ωB97M-V": 95.0, "PW6B95-D3(BJ)": 99.4, "PBE0-D3(BJ)": 97.1, "r²SCAN-D4": 36.6}, {"member": "Mo(CO)5 + SiH3OH → MoH(OSiH3)(CO)5", "note": "Mo(CO)5 is a fragment of the precursor Mo(CO)6, and the cost of making it is left out. Its own record has doubts.", "ωB97M-V": 79.0, "PW6B95-D3(BJ)": 89.1, "PBE0-D3(BJ)": 86.9, "r²SCAN-D4": 74.5}, {"member": "Mo(MeCp)(CO)(NO) + SiH3OH → MoH(OSiH3)(MeCp)(CO)(NO) (MeCp is methylcyclopentadienyl, C6H7)", "note": "Mo(MeCp)(CO)(NO) is a fragment of the precursor Mo(MeCp)(CO)2(NO), and the cost of making it is left out. Its own record has doubts.", "ωB97M-V": -15.8, "PW6B95-D3(BJ)": -19.1, "PBE0-D3(BJ)": -30.0, "r²SCAN-D4": -44.6}, {"member": "Mo(cyclo[CH2CHCHCHCHCHCH])(CO)2 + SiH3OH → MoH(cyclo[CH2CHCHCHCHCHCH])(OSiH3)(CO)2", "note": "Mo(cyclo[CH2CHCHCHCHCHCH])(CO)2 is a fragment of the precursor Mo(cyclo[CH2CHCHCHCHCHCH])(CO)3, and the cost of making it is left out. Its own record has doubts.", "ωB97M-V": 2.4, "PW6B95-D3(BJ)": 3.4, "PBE0-D3(BJ)": -5.1, "r²SCAN-D4": -20.8}, {"member": "MoCp2 + SiH3OH → MoH(OSiH3)Cp2 (Cp is cyclopentadienyl, C5H5) (MoCp2 as a triplet)", "note": "MoCp2 is a fragment of the precursor MoH2Cp2, and the cost of making it is left out. Its own record has doubts.", "ωB97M-V": 38.8, "PW6B95-D3(BJ)": 22.4, "PBE0-D3(BJ)": 30.2, "r²SCAN-D4": 13.8}, {"member": "Ru(C2H5)Cp(CO) + SiH3OH → RuH(OSiH3)(C2H5)Cp(CO) (Cp is cyclopentadienyl, C5H5)", "note": "Ru(C2H5)Cp(CO) is a fragment of the precursor Ru(C2H5)Cp(CO)2, and the cost of making it is left out. Its own record has doubts.", "ωB97M-V": 81.7, "PW6B95-D3(BJ)": 82.6, "PBE0-D3(BJ)": 77.9, "r²SCAN-D4": 55.6}, {"member": "Ru(acac)2(CO) + SiH3OH → RuH(OSiH3)(acac)2(CO) (acac is acetylacetonate, C5H7O2)", "note": "Ru(acac)2(CO) is a fragment of the precursor Ru(acac)2(CO)2, and the cost of making it is left out. Its own record has doubts.", "ωB97M-V": 118.6, "PW6B95-D3(BJ)": 121.4, "PBE0-D3(BJ)": 116.7, "r²SCAN-D4": 81.9}, {"member": "Ru(chd)(CO)2 + SiH3OH → RuH(OSiH3)(chd)(CO)2 (chd is 1,3-cyclohexadiene, C6H8)", "note": "Ru(chd)(CO)2 is a fragment of the precursor Ru(chd)(CO)3, and the cost of making it is left out. Its own record has doubts.", "ωB97M-V": 71.7, "PW6B95-D3(BJ)": 83.9, "PBE0-D3(BJ)": 79.1, "r²SCAN-D4": 65.8}], "agreement": {"margin": 4.0, "all methods": {"on_each_member's_sign": {"agree": 7, "disagree": 0, "too_close_to_tell": 1}, "on_each_pair's_order": {"agree": 23, "disagree": 4, "too_close_to_tell": 1}}, "PW6B95-D3(BJ) against ωB97M-V": {"on_each_member's_sign": {"agree": 7, "disagree": 0, "too_close_to_tell": 1}, "on_each_pair's_order": {"agree": 26, "disagree": 0, "too_close_to_tell": 2}, "mean_difference": 1.46, "mean_absolute_difference_as_percent_of_the_mean_size": 10.2, "mean_absolute_difference_in_changes_between_members_as_percent_of_their_mean_size": 18.2}, "PBE0-D3(BJ) against ωB97M-V": {"on_each_member's_sign": {"agree": 7, "disagree": 0, "too_close_to_tell": 1}, "on_each_pair's_order": {"agree": 26, "disagree": 0, "too_close_to_tell": 2}, "mean_difference": -2.32, "mean_absolute_difference_as_percent_of_the_mean_size": 10.6, "mean_absolute_difference_in_changes_between_members_as_percent_of_their_mean_size": 17.2}, "r²SCAN-D4 against ωB97M-V": {"on_each_member's_sign": {"agree": 7, "disagree": 0, "too_close_to_tell": 1}, "on_each_pair's_order": {"agree": 23, "disagree": 4, "too_close_to_tell": 1}, "mean_difference": -26.1, "mean_absolute_difference_as_percent_of_the_mean_size": 41.5, "mean_absolute_difference_in_changes_between_members_as_percent_of_their_mean_size": 35.7}}}]}